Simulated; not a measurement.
{"reaction": "Rh(hfac)(CO)2 + Si2H6 → RhH(CO)2 + CF3C(O)CHC(CF3)OSiH2SiH3", "what": "Exchange of ligands in the gas: hfac on Rh changes places with H on the Si of Si2H6.", "abbreviations": {"hfac": "hexafluoroacetylacetonate, C5HO2F6"}, "about": "One reaction of two uncharged molecules in the gas. The first is a precursor for atomic layer or chemical vapour deposition, a fragment of one or the product of its earlier exchanges, and the other a co-reactant, etchant, by-product or radical that it may meet. Such reactions run where doses overlap, and are only analogues of those on a surface. The reaction was listed by rule, so the same pair may react faster in another way, and its molecules may never have been made. Each is taken as a monomer, though some, such as BH3 and many of Al's, dimerise. Formulas show which atoms are joined, and no multiple bonds.", "method": {"program": "PySCF 2.15.1, in Gaussian basis sets with density fitting. Elements beyond Kr have scalar-relativistic core potentials, and lighter ones no relativity.", "search": "The learned potential OrbMol-v2 searched each molecule's shapes, conformers and spins. It sought the path from random guesses with the bonds half made, and by drawing the free molecules together, and followed each saddle down on both sides. Isomers of one complex are taken to interconvert freely.", "structures": "The lowest few forms of each molecule and the lowest path's saddles were relaxed in ωB97X-D3(BJ), in def2-TZVP with def2-SVP on C and H. So were that path's intermediates, and the reactants' complex and the deepest one where the potential binds them by over 34 kJ/mol, in one whole spin. That functional also gave the harmonic vibrations (by finite differences), the dipoles, the Mayer bond orders and the Hirshfeld charges, whose free atoms are spherical, spin-restricted Hartree–Fock ones.", "energies": "Single points on those structures in def2-TZVPD, with no counterpoise correction. ωB97M-V is the main method, and each molecule has the spin that is lowest in it. Open shells are unrestricted, and so is a singlet saddle, pair's complex or molecule with a partly filled d shell, where ωB97X-D3(BJ) finds that lower. Those states were tested for stability only in that functional, from which the others start. The d⁰ molecules of Cr, Ru and Os were tested too, unless a doubt says otherwise, but are taken as open shells only where all four functionals prefer that by 8 kJ/mol or more, since exact exchange favours it. Other singlet molecules are restricted and untested. r²SCAN has no exact exchange, and usually puts barriers too low. Spin–orbit coupling is left out, but for the levels of free O, OH and halogen atoms, which are from separate first-order PBE0 runs in our DFT code.", "thermal_terms": "Ideal gases at 1 bar, of rigid rotors with unscaled harmonic vibrations, each in one conformer. The entropy of modes under about 100 cm⁻¹ is damped by Grimme's formula. All the methods share these terms.", "rates": "Transition-state theory from the free reactants over each saddle, with Eckart's tunnelling. That is in series with their meeting, as hard spheres 5 Å across, and with the products' parting, by detailed balance with such a meeting (or for a single product, with its falling apart at kT/h). They're forward rates, in the limit of high pressure, with any complex in a steady state. An error of 10 kJ/mol changes one eightfold at 300 °C. The shared entropies' error can be tenfold too, and isn't in the spread."}, "known_errors": ["Against measurements on small molecules, ωB97M-V missed three of our five marks. Its reaction enthalpies are off by 7 kJ/mol on average (8%) in 27 cases with no transition metal, which passed, and by 20 (24%) in 14 with one, which missed. Its 16 rates of abstraction are off threefold on average, which passed. Its 12 other rates are off twentyfold, and their changes between like cases by 106%, which missed. The worst are its only two of transition metals: Ti(NMe2)4 with NH3 is ten million times too slow, for no known reason, and Fe(CO)4 with H2, which changes spin, 20,000 times too fast. Its 20 activation energies are off by 7 kJ/mol (42%), which missed. In that order CCSD(T), which lacks that Ti case, is off by 6%, 16%, elevenfold, eightfold and 21%. Four more cases have no calculated rate. Nearly all the rates are of silanes and germanes, and none is of Mo, W, Ru, Rh or Ir, nor of an exchange between centres, a silylation, an addition to an oxo or a transfer of O.", "In 47 random cases with a rate, most of them small, a separate search from other random starts gave one over ten times higher in 1 (2%), by 300,000 times, and over ten times lower in 2.", "DFT refines only the potential's lowest saddle for a stage, unless that fails. "], "molecules": {"Rh(hfac)(CO)2": {"spin": "singlet", "reacting_bonds": ["Rh–O 2.05 Å, order 0.37; summed over that group's 2 donor atoms, 0.74"], "charges_e": ["Rh +0.25"], "dipole_D": 1.22, "symmetry_number": 2}, "Si2H6": {"spin": "singlet", "reacting_bonds": ["Si–H 1.49 Å, order 0.95"], "charges_e": ["Si +0.20"], "dipole_D": 0.0, "symmetry_number": 6}, "RhH(CO)2": {"spin": "singlet", "reacting_bonds": ["Rh–H 1.52 Å, order 0.92"], "charges_e": ["Rh +0.08"], "dipole_D": 1.56, "symmetry_number": 1}, "CF3C(O)CHC(CF3)OSiH2SiH3": {"spin": "singlet", "reacting_bonds": ["Si–O 1.71 Å, order 0.90; summed over that group's 2 donor atoms, 0.97"], "charges_e": ["Si +0.30"], "dipole_D": 0.72, "symmetry_number": 1}}, "reaction_enthalpy_at_298_K_kJ_mol": {"ωB97M-V": 113.6, "PW6B95-D3(BJ)": 115.8, "PBE0-D3(BJ)": 122.7, "r²SCAN-D4": 140.2, "range": "26.6 kJ/mol, 22% of their mean size", "signs": "agree"}, "of_which_zero_point_kJ_mol": -2.4, "reaction_entropy_at_298_K_J_mol_K": 50.0, "ωB97M-V_reaction_free_energy_at_1_bar_kJ_mol": {"100 °C": 95.2, "200 °C": 90.5, "300 °C": 85.7, "400 °C": 81.0}, "paths": [{"whole_spin": "singlet", "tries": 128, "path": "The lowest found. A lower one may exist.", "stages": [{"saddle_between": "the reactants' complex and an intermediate that of the reacting bonds has only the old Rh–O and the new Rh–H, by descents on the potential, whose saddle is like this one", "imaginary_mode_cm-1": "121i", "enthalpy_over_the_free_reactants_at_298_K_kJ_mol": {"ωB97M-V": 50.2, "PW6B95-D3(BJ)": 54.4, "PBE0-D3(BJ)": 49.8, "r²SCAN-D4": 46.6, "range": "7.8 kJ/mol, 16% of their mean size", "signs": "agree"}, "of_which_zero_point_kJ_mol": 1.5, "entropy_at_298_K_J_mol_K": -156.6, "parting": ["Rh–O 2.06 Å, order 0.37; summed over that group's 2 donor atoms, 0.61", "Si–H 1.64 Å, order 0.59"], "forming": ["Rh–H 1.70 Å, order 0.44", "Si–O 3.10 Å, order 0.00"], "other_bonds_between_the_two": ["Rh–Si 2.62 Å, order 0.41"], "charge_on_the_first_reactants_atoms_e": 0.01, "structure_Å": "Rh 0.00 0.00 0.00; C 0.25 0.35 -1.80; O 0.40 0.56 -2.91; C -1.70 0.93 -0.02; O -2.67 1.52 0.02; O 0.00 -2.30 -0.14; C -0.16 -3.03 0.85; C -0.38 -2.67 2.20; H -0.51 -3.46 2.93; C -0.40 -1.36 2.65; O -0.26 -0.27 2.03; C -0.60 -1.11 4.17; F -1.64 -0.29 4.37; F 0.50 -0.53 4.68; F -0.83 -2.24 4.85; C -0.06 -4.55 0.51; F -0.83 -4.85 -0.54; F -0.42 -5.34 1.53; F 1.22 -4.84 0.19; Si 3.06 -1.64 -1.60; H 1.91 -2.36 -2.19; H 4.18 -2.58 -1.35; H 3.52 -0.59 -2.56; Si 2.52 -0.56 0.39; H 3.66 0.33 0.75; H 2.29 -1.47 1.54; H 1.50 0.72 0.34"}, {"saddle_between": "an intermediate that of the reacting bonds has only the old Rh–O and the new Rh–H and the products' complex, by descents on the potential, whose saddle is like this one", "imaginary_mode_cm-1": "119i", "enthalpy_over_the_free_reactants_at_298_K_kJ_mol": {"ωB97M-V": 102.1, "PW6B95-D3(BJ)": 104.1, "PBE0-D3(BJ)": 111.6, "r²SCAN-D4": 114.5, "range": "12.4 kJ/mol, 11% of their mean size", "signs": "agree"}, "of_which_zero_point_kJ_mol": 1.9, "entropy_at_298_K_J_mol_K": -167.9, "parting": ["Rh–O 2.18 Å, order 0.18", "Si–H 3.46 Å, order 0.00"], "forming": ["Rh–H 1.55 Å, order 0.89", "Si–O 1.94 Å, order 0.47; summed over that group's 2 donor atoms, 0.50"], "other_bonds_between_the_two": ["Rh–Si 2.45 Å, order 0.66"], "charge_on_the_first_reactants_atoms_e": 0.12, "structure_Å": "Rh 0.00 0.00 0.00; C 1.24 -0.67 -1.33; O 1.87 -1.02 -2.20; C -1.55 0.81 0.83; O -2.48 1.33 1.21; O -0.62 -3.50 3.31; C 0.55 -3.60 3.60; C 1.66 -2.78 3.12; H 2.65 -2.98 3.53; C 1.53 -1.73 2.27; O 0.43 -1.32 1.68; C 2.78 -0.90 1.92; F 2.50 0.41 1.94; F 3.21 -1.21 0.68; F 3.80 -1.12 2.76; C 0.97 -4.70 4.61; F 1.52 -4.14 5.71; F 1.89 -5.52 4.06; F -0.07 -5.44 5.00; Si -0.71 -2.30 0.45; H 0.20 -3.47 0.60; H -1.08 -2.40 -1.01; H -0.57 0.71 -1.25; Si -2.69 -2.27 1.66; H -3.72 -1.62 0.79; H -3.15 -3.65 1.96; H -2.56 -1.46 2.89"}], "lowest_complexes_found": [{"what": "an intermediate that of the reacting bonds has only the old Rh–O and the new Rh–H", "enthalpy_over_the_free_reactants_at_298_K_kJ_mol": {"ωB97M-V": -16.6, "PW6B95-D3(BJ)": -2.7, "PBE0-D3(BJ)": -11.3, "r²SCAN-D4": -17.8, "range": "15.1 kJ/mol, 125% of their mean size", "signs": "agree"}, "entropy_at_298_K_J_mol_K": -160.1, "parting": ["Rh–O 2.16 Å, order 0.34; summed over that group's 2 donor atoms, 0.64", "Si–H 2.64 Å, order 0.03"], "forming": ["Rh–H 1.54 Å, order 0.90", "Si–O 3.30 Å, order 0.00; summed over that group's 2 donor atoms, 0.04"], "other_bonds_between_the_two": ["Rh–Si 2.34 Å, order 0.89"], "charge_on_the_first_reactants_atoms_e": 0.14}]}], "rates": {"°C": [100, 200, 300, 400], "log10_rate_constant_cm3_per_molecule_and_s": {"ωB97M-V": [-29.6, -26.5, -24.4, -22.9], "PW6B95-D3(BJ)": [-29.9, -26.7, -24.6, -23.1], "PBE0-D3(BJ)": [-30.9, -27.5, -25.3, -23.7], "r²SCAN-D4": [-31.3, -27.8, -25.5, -23.9], "range": [1.7, 1.3, 1.1, 1.0]}, "ωB97M-V_log10_chance_per_collision": [-20.1, -17.0, -15.0, -13.6], "ωB97M-V_limited_at_300_°C_by": "a saddle", "ωB97M-V_tunnelling_factor_at_the_highest_saddle": [1.0, 1.0, 1.0, 1.0]}, "run_times": ["search over shapes, conformers and spins, with the learned potential OrbMol-v2, 4 runs (6 to 21 atoms): 16 to 103 s each on 4 vCPUs (AMD EPYC, Intel Xeon).", "ωB97X-D3(BJ) relaxations and vibrations, and single points in four functionals, in PySCF (19 atoms): 2,607 s on 32 vCPUs (Intel Xeon).", "ωB97X-D3(BJ) relaxations and vibrations, and single points in four functionals, in PySCF (8 atoms): 60 s on 4 vCPUs (AMD EPYC).", "ωB97X-D3(BJ) relaxations and vibrations, and single points in four functionals, in PySCF, 2 runs (6 to 21 atoms): 927 to 3,256 s each on 16 vCPUs (AMD EPYC).", "search for a reaction's path, with the learned potential OrbMol-v2, 2 runs (27 atoms): 1,170 to 1,463 s each on 16 vCPUs (AMD EPYC).", "ωB97X-D3(BJ) saddle search and vibrations, and single points in four functionals, in PySCF, 2 runs (27 atoms): 7,762 to 8,302 s each on 32 vCPUs (AMD EPYC, Intel Xeon).", "ωB97X-D3(BJ) relaxation of a complex, its vibrations, and single points in four functionals, in PySCF (27 atoms): 8,008 s on 32 vCPUs (AMD EPYC)."]}